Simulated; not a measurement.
{"material": "C2/m As₂Te₃(100) on P4mm BaTiO₃(100)", "family": "junctions of semiconductors and insulators", "design": {"substrate": "BaTiO3", "film": "As2Te3", "fit": 1}, "method": "One abrupt interface between two stoichiometric slabs in vacuum, at 0 K, with the film strained to the substrate. Indices are on the axes of each space group's standard setting. Each crystal was relaxed beforehand in r²SCAN+rVV10 in VASP. The learned potential PET-MAD ranked its faces and endings, and with D3 chose the arrangement, and but for magnetic metals and some other magnets set the film's thinning and inner displacements and each slab's far face, which DFT holds as they are. r²SCAN+rVV10 in our DFT code (PAW, 480 eV, dipole correction) relaxed up to 6 Å on each side of the interface, and the same atoms of each slab alone, for up to three pairs of endings. The values are those of the pair with the highest work of separation less the cost of its two cuts, which is the potential's less what the bare slabs gain in DFT. Band edges are those of the unstrained bulk crystals in HSE06, plus any spin–orbit shift from r²SCAN in VASP, lined up by the atoms' potentials in each slab's middle, and followed to the interface along any field there.", "check_against_measurements": {"summary": "The valence offsets were compared with published measurements on 103 pairs, whatever face was measured, and the conduction offsets on 40, many of them derived from measured gaps. They were 0.91 and 0.93 eV off (root mean square). Half of the valence offsets were within 0.38 eV, but 19 missed by over 1 eV, and the worst by 3.9 eV. Sorted afterwards, those with a face that is said to be made neutral by a partly filled plane, or with a warning of a field, did no better than predicting no change, and those with a gap of over 6 eV were about 1.2 eV off. The work and the dipole are unchecked. About a fifth of the library was added after this comparison: most of its magnets, ordered alloys and semimetals, every crystal of over 24 atoms, and those with Pr, Nd or a noble gas.", "properties": {"valence offset": {"bar": "missed, with a mean error in a change of 0.92 eV, against a bar of 0.35 and 1.76 for predicting no change", "least_change_taken_as_resolved": "0.95 eV"}, "conduction offset": {"bar": "missed, with a mean error in a change of 0.70 eV, against a bar of 0.35 and 1.42 for predicting no change", "least_change_taken_as_resolved": "0.95 eV"}}}, "known_limit": "Our DFT code often warns that a k-mesh, which is shifted off Γ, lacks the crystal's symmetry. For 107 bulk crystals with that warning, the HSE06 gaps were within 0.1 eV of VASP's. Its effect on the slabs is untested.", "warnings": ["Spin–orbit coupling may close or invert As₂Te₃'s gap, which these edges don't allow for, so they may be out by a few tenths of an eV.", "Nothing tests how far the two crystals would react in time, or whether this interface could be grown. Other faces, endings or oxygen contents can give very different values."], "substrate": {"formula": "BaTiO3", "space_group": "P4mm", "lattice_lengths_A": [3.976, 3.976, 4.038], "face": "(100)", "cells_in_the_ending": 1, "outer_planes_before_relaxing": "TiO₂, BaO at 2.0 Å", "on_the_relaxed_bare_face": "each element's outermost atom lies at a depth of 0.0 Å for O, 0.1 Å for Ti and 1.9 Å for Ba", "hse06_gap_eV": 3.28, "r2scan_rvv10_gap_without_spin_orbit_coupling_eV": 2.21, "spin_orbit_coupling_included": true, "bare_ionisation_energy_eV": 7.46, "bare_electron_affinity_eV": 4.17}, "film": {"formula": "As2Te3", "space_group": "C2/m", "lattice_lengths_A": [14.653, 4.022, 10.022], "face": "(100)", "cells_in_the_ending": 1, "outer_planes_before_relaxing": "Te, AsTe at 1.3 Å, AsTe at 2.6 Å", "on_the_relaxed_bare_face": "each element's outermost atom lies at a depth of 0.0 Å for Te and 1.2 Å for As", "note": "The lattice lengths are the unstrained crystal's, and the bare levels the strained film's.", "hse06_gap_eV": 0.67, "r2scan_rvv10_gap_without_spin_orbit_coupling_eV": 0.57, "spin_orbit_coupling_included": true, "bare_ionisation_energy_eV": 4.88, "bare_electron_affinity_eV": 4.22}, "fit": "2 cells of As₂Te₃(100) on 5 of BaTiO₃(100), with [010] along [001], in 80.3 Å² and 205 atoms; the film is strained by +0.4% and −0.8% in the plane and +0.4% along its normal", "values": {"valence_offset_eV": 2.05, "conduction_offset_eV": -0.57, "work_of_separation_J_per_m2": 0.31, "shortest_distance_across_A": 2.86, "interface_dipole_eV": -0.52, "alignment": "straddling (type I), with the lower conduction edge in As₂Te₃ and the higher valence edge in As₂Te₃"}, "standard_errors": {}, "definitions": {"valence_offset_eV": "The film's valence edge less the substrate's.", "conduction_offset_eV": "The film's conduction edge less the substrate's.", "work_of_separation_J_per_m2": "The energy to part the interface into two relaxed slabs, with the film still strained.", "shortest_distance_across_A": "The shortest distance between an atom of the substrate and one of the film.", "interface_dipole_eV": "How far joining raises the film's levels against the substrate's, from where a common vacuum level puts them."}, "search": ["the learned potential PET-MAD, with D3's dispersion, relaxed 32 placings of 2 pairs of endings, and has a work of separation of 0.34 J/m² for this one", "BaTiO₃ ends, before relaxing and in one cell of its face, in TiO₂, BaO at 2.0 Å", "As₂Te₃ ends, before relaxing and in one cell of its face, in Te, AsTe at 1.3 Å, AsTe at 2.6 Å"], "other_endings": ["in the same DFT with BaTiO₃ ending in BaO, TiO₂ at 2.0 Å, which ranks 0.04 J/m² behind: valence offset −0.06 eV, conduction offset −2.68 eV, dipole +0.99 eV and work of separation 0.26 J/m², with a bare ionisation energy of 3.83 eV for BaTiO₃ and Te–O nearest across (its joined cell's furthest atom, of Te, moved 0.23 Å; less sure, for a field in a slab)"], "bonding": "shortest distance across 2.86 Å (Te–O, the film's atom first); contacts within 1.17 times their covalent radii and 0.7 Å of both atoms' shortest: Te–Ti 2.5 per nm² at 2.95–3.00 Å", "structure": {"cell_A": [[0.0, 4.038, 0.0], [-19.881, 0.0, 0.0], [0.0, 0.0, 64.0]], "symbols": "Ba O Ti O O Ba O Ti O O Ba O Ti O O Ba O Ti O O Ba O Ti O O Ba O Ti O O Ba O Ti O O Ba O Ti O O Ba O Ti O O Ba O Ti O O Ba O Ti O O Ba O Ti O O Ba O Ti O O Ba O Ti O O Ba O Ti O O Ba O Ti O O Ba O Ti O O Ba O Ti O O Ba O Ti O O Ba O Ti O O Ba O Ti O O Ba O Ti O O Ba O Ti O O Ba O Ti O O Ba O Ti O O Te As Te As Te Te As Te As Te Te As Te As Te Te As Te As Te Te As Te As Te Te As Te As Te Te As Te As Te Te As Te As Te Te As Te As Te Te As Te As Te Te As Te As Te Te As Te As Te Te As Te As Te Te As Te As Te Te As Te As Te Te As Te As Te", "substrate_atoms": 125, "positions_from_the_learned_potential_A": [[-15.9, 0.02, 7.64], [-13.92, 1.97, 7.59], [-13.9, 2.07, 9.49], [-13.92, 3.97, 9.5], [-15.91, 1.98, 9.5], [-15.9, 0.01, 11.54], [-13.92, 1.97, 11.53], [-13.92, 2.09, 13.5], [-13.92, 3.95, 13.5], [-15.9, 1.97, 13.5], [-15.9, 0.01, 15.49], [-13.92, 1.97, 15.49], [-13.92, 2.09, 17.48], [-13.92, 3.95, 17.48], [-15.9, 1.97, 17.48], [-15.9, 0.01, 19.47], [-13.92, 1.97, 19.47], [-13.99, 2.1, 21.43], [-13.89, 3.94, 21.45], [-15.85, 1.96, 21.47], [-15.92, 0.01, 23.53], [-13.84, 1.98, 23.42], [-13.94, 2.1, 25.3], [-13.84, 3.9, 25.44], [-15.75, 1.94, 25.36], [-11.92, 0.02, 7.64], [-9.95, 1.97, 7.59], [-9.92, 2.07, 9.49], [-9.94, 3.97, 9.5], [-11.94, 1.98, 9.5], [-11.92, 0.01, 11.54], [-9.94, 1.97, 11.53], [-9.94, 2.09, 13.5], [-9.94, 3.95, 13.5], [-11.93, 1.97, 13.5], [-11.93, 0.01, 15.49], [-9.94, 1.97, 15.49], [-9.94, 2.09, 17.48], [-9.94, 3.95, 17.48], [-11.93, 1.97, 17.48], [-11.93, 0.01, 19.47], [-9.94, 1.97, 19.47], [-10.01, 2.1, 21.42], [-9.92, 3.94, 21.45], [-11.87, 1.97, 21.44], [-11.93, 0.02, 23.5], [-9.93, 1.98, 23.44], [-10.01, 2.1, 25.31], [-9.88, 3.9, 25.45], [-11.83, 1.93, 25.47], [-7.94, 0.02, 7.64], [-5.97, 1.97, 7.59], [-5.95, 2.07, 9.49], [-5.97, 3.97, 9.5], [-7.96, 1.98, 9.5], [-7.95, 0.01, 11.54], [-5.97, 1.97, 11.53], [-5.96, 2.09, 13.5], [-5.96, 3.95, 13.5], [-7.95, 1.97, 13.5], [-7.95, 0.01, 15.49], [-5.96, 1.97, 15.49], [-5.96, 2.09, 17.48], [-5.96, 3.95, 17.48], [-7.95, 1.97, 17.48], [-7.95, 0.01, 19.47], [-5.96, 1.97, 19.47], [-6.03, 2.1, 21.43], [-5.94, 3.94, 21.45], [-7.9, 1.97, 21.45], [-7.98, 0.01, 23.49], [-5.93, 1.96, 23.42], [-6.06, 2.1, 25.32], [-5.94, 3.89, 25.41], [-7.89, 1.94, 25.39], [-3.97, 0.02, 7.64], [-2.0, 1.97, 7.59], [-1.97, 2.07, 9.49], [-1.99, 3.97, 9.5], [-3.98, 1.98, 9.5], [-3.97, 0.01, 11.54], [-1.99, 1.97, 11.53], [-1.99, 2.09, 13.5], [-1.99, 3.95, 13.5], [-3.98, 1.97, 13.5], [-3.98, 0.01, 15.49], [-1.99, 1.97, 15.49], [-1.99, 2.09, 17.48], [-1.99, 3.95, 17.48], [-3.98, 1.97, 17.48], [-3.98, 0.01, 19.47], [-1.99, 1.97, 19.47], [-2.05, 2.1, 21.43], [-1.97, 3.93, 21.46], [-3.92, 1.96, 21.45], [-4.0, 0.01, 23.51], [-1.98, 1.97, 23.46], [-2.09, 2.1, 25.34], [-1.96, 3.89, 25.46], [-3.91, 1.93, 25.46], [-19.87, 0.02, 7.64], [-17.9, 1.97, 7.59], [-17.88, 2.07, 9.49], [-17.89, 3.97, 9.5], [-0.01, 1.98, 9.5], [-19.88, 0.01, 11.54], [-17.9, 1.97, 11.53], [-17.89, 2.09, 13.5], [-17.89, 3.95, 13.5], [0.0, 1.97, 13.5], [0.0, 0.01, 15.49], [-17.89, 1.97, 15.49], [-17.89, 2.09, 17.48], [-17.89, 3.95, 17.48], [0.0, 1.97, 17.48], [0.0, 0.01, 19.47], [-17.89, 1.97, 19.47], [-17.97, 2.1, 21.46], [-17.88, 3.93, 21.46], [-19.85, 1.96, 21.46], [-0.03, 0.01, 23.52], [-17.89, 1.95, 23.45], [-18.01, 2.09, 25.38], [-17.86, 3.88, 25.43], [-19.81, 1.93, 25.49], [-18.54, 1.76, 56.41], [-17.17, 3.78, 55.2], [-1.96, 3.78, 55.0], [-0.31, 1.76, 53.88], [-14.94, 1.75, 53.57], [-18.33, 3.78, 52.85], [-3.17, 3.78, 52.53], [-1.52, 1.75, 51.42], [-16.18, 1.74, 51.25], [-14.8, 3.79, 50.04], [-19.04, 3.75, 49.04], [-17.67, 1.77, 47.81], [-2.5, 1.75, 47.65], [-0.86, 3.78, 46.55], [-15.55, 3.77, 46.26], [-18.9, 1.74, 45.48], [-3.76, 1.74, 45.2], [-2.12, 3.77, 44.1], [-16.77, 3.76, 43.92], [-15.39, 1.77, 42.71], [-19.63, 1.73, 41.71], [-18.26, 3.78, 40.48], [-3.09, 3.77, 40.32], [-1.44, 1.76, 39.22], [-16.14, 1.75, 38.93], [-19.49, 3.75, 38.15], [-14.29, 3.76, 37.87], [-2.71, 1.75, 36.77], [-17.35, 1.74, 36.59], [-15.98, 3.79, 35.38], [-0.34, 3.75, 34.38], [-18.83, 1.73, 33.18], [-3.62, 1.73, 33.13], [-2.02, 3.75, 31.95], [-16.74, 3.76, 31.6], [-0.25, 1.73, 30.89], [-14.88, 1.74, 30.54], [-3.22, 3.75, 29.45], [-18.07, 3.75, 29.32], [-16.77, 1.73, 28.08], [-8.6, 1.76, 56.41], [-7.23, 3.78, 55.2], [-11.9, 3.78, 55.0], [-10.25, 1.76, 53.88], [-5.0, 1.75, 53.57], [-8.39, 3.78, 52.85], [-13.12, 3.78, 52.53], [-11.46, 1.75, 51.42], [-6.24, 1.74, 51.25], [-4.86, 3.79, 50.04], [-9.1, 3.75, 49.04], [-7.73, 1.77, 47.81], [-12.44, 1.75, 47.65], [-10.8, 3.78, 46.55], [-5.61, 3.77, 46.26], [-8.96, 1.74, 45.48], [-13.7, 1.74, 45.2], [-12.06, 3.77, 44.1], [-6.83, 3.76, 43.92], [-5.45, 1.77, 42.71], [-9.69, 1.73, 41.71], [-8.32, 3.78, 40.48], [-13.03, 3.77, 40.32], [-11.38, 1.76, 39.22], [-6.2, 1.75, 38.93], [-9.55, 3.75, 38.15], [-4.35, 3.76, 37.87], [-12.65, 1.75, 36.77], [-7.41, 1.74, 36.59], [-6.04, 3.79, 35.38], [-10.28, 3.75, 34.38], [-8.93, 1.73, 33.14], [-13.63, 1.74, 32.92], [-11.97, 3.75, 31.76], [-6.77, 3.74, 31.59], [-10.13, 1.73, 30.78], [-4.81, 1.73, 30.65], [-13.23, 3.76, 29.34], [-7.83, 3.72, 29.18], [-6.31, 1.72, 28.23]], "relaxed_positions_A": [[-15.9, 0.02, 7.64], [-13.92, 1.97, 7.59], [-13.9, 2.07, 9.49], [-13.92, 3.97, 9.5], [-15.91, 1.98, 9.5], [-15.9, 0.01, 11.54], [-13.92, 1.97, 11.53], [-13.92, 2.09, 13.5], [-13.92, 3.95, 13.5], [-15.9, 1.97, 13.5], [-15.9, 0.01, 15.49], [-13.92, 1.97, 15.49], [-13.92, 2.09, 17.48], [-13.92, 3.95, 17.48], [-15.9, 1.97, 17.48], [-15.9, 0.01, 19.47], [-13.92, 1.97, 19.47], [-13.98, 2.1, 21.44], [-13.9, 3.94, 21.45], [-15.86, 1.96, 21.47], [-15.92, 0.0, 23.55], [-13.85, 1.98, 23.43], [-13.93, 2.1, 25.3], [-13.84, 3.9, 25.43], [-15.75, 1.94, 25.38], [-11.92, 0.02, 7.64], [-9.95, 1.97, 7.59], [-9.92, 2.07, 9.49], [-9.94, 3.97, 9.5], [-11.94, 1.98, 9.5], [-11.92, 0.01, 11.54], [-9.94, 1.97, 11.53], [-9.94, 2.09, 13.5], [-9.94, 3.95, 13.5], [-11.93, 1.97, 13.5], [-11.93, 0.01, 15.49], [-9.94, 1.97, 15.49], [-9.94, 2.09, 17.48], [-9.94, 3.95, 17.48], [-11.93, 1.97, 17.48], [-11.93, 0.01, 19.47], [-9.94, 1.97, 19.47], [-10.01, 2.1, 21.42], [-9.92, 3.95, 21.44], [-11.88, 1.97, 21.44], [-11.93, 0.01, 23.5], [-9.93, 1.98, 23.44], [-10.0, 2.1, 25.31], [-9.89, 3.9, 25.44], [-11.84, 1.93, 25.45], [-7.94, 0.02, 7.64], [-5.97, 1.97, 7.59], [-5.95, 2.07, 9.49], [-5.97, 3.97, 9.5], [-7.96, 1.98, 9.5], [-7.95, 0.01, 11.54], [-5.97, 1.97, 11.53], [-5.96, 2.09, 13.5], [-5.96, 3.95, 13.5], [-7.95, 1.97, 13.5], [-7.95, 0.01, 15.49], [-5.96, 1.97, 15.49], [-5.96, 2.09, 17.48], [-5.96, 3.95, 17.48], [-7.95, 1.97, 17.48], [-7.95, 0.01, 19.47], [-5.96, 1.97, 19.47], [-6.03, 2.1, 21.44], [-5.95, 3.94, 21.45], [-7.91, 1.97, 21.45], [-7.98, 0.01, 23.49], [-5.94, 1.95, 23.43], [-6.07, 2.1, 25.32], [-5.96, 3.89, 25.41], [-7.91, 1.94, 25.39], [-3.97, 0.02, 7.64], [-2.0, 1.97, 7.59], [-1.97, 2.07, 9.49], [-1.99, 3.97, 9.5], [-3.98, 1.98, 9.5], [-3.97, 0.01, 11.54], [-1.99, 1.97, 11.53], [-1.99, 2.09, 13.5], [-1.99, 3.95, 13.5], [-3.98, 1.97, 13.5], [-3.98, 0.01, 15.49], [-1.99, 1.97, 15.49], [-1.99, 2.09, 17.48], [-1.99, 3.95, 17.48], [-3.98, 1.97, 17.48], [-3.98, 0.01, 19.47], [-1.99, 1.97, 19.47], [-2.05, 2.1, 21.43], [-1.98, 3.94, 21.46], [-3.93, 1.96, 21.45], [-4.0, 0.01, 23.52], [-1.98, 1.97, 23.46], [-2.09, 2.1, 25.33], [-1.97, 3.89, 25.45], [-3.92, 1.93, 25.45], [-19.87, 0.02, 7.64], [-17.9, 1.97, 7.59], [-17.88, 2.07, 9.49], [-17.89, 3.97, 9.5], [-0.01, 1.98, 9.5], [-19.88, 0.01, 11.54], [-17.9, 1.97, 11.53], [-17.89, 2.09, 13.5], [-17.89, 3.95, 13.5], [0.0, 1.97, 13.5], [0.0, 0.01, 15.49], [-17.89, 1.97, 15.49], [-17.89, 2.09, 17.48], [-17.89, 3.95, 17.48], [0.0, 1.97, 17.48], [0.0, 0.01, 19.47], [-17.89, 1.97, 19.47], [-17.96, 2.1, 21.46], [-17.88, 3.93, 21.46], [-19.85, 1.96, 21.46], [-0.03, 0.0, 23.53], [-17.89, 1.95, 23.46], [-18.02, 2.09, 25.37], [-17.87, 3.88, 25.45], [-19.82, 1.93, 25.48], [-18.54, 1.77, 56.42], [-17.17, 3.79, 55.21], [-1.96, 3.78, 55.02], [-0.32, 1.76, 53.89], [-14.94, 1.75, 53.59], [-18.33, 3.78, 52.86], [-3.18, 3.78, 52.54], [-1.53, 1.76, 51.43], [-16.18, 1.75, 51.26], [-14.81, 3.79, 50.05], [-19.05, 3.75, 49.05], [-17.68, 1.77, 47.83], [-2.5, 1.75, 47.66], [-0.86, 3.78, 46.56], [-15.55, 3.77, 46.28], [-18.9, 1.74, 45.49], [-3.77, 1.74, 45.21], [-2.12, 3.77, 44.11], [-16.77, 3.77, 43.93], [-15.39, 1.78, 42.72], [-19.63, 1.73, 41.72], [-18.26, 3.79, 40.5], [-3.09, 3.77, 40.33], [-1.45, 1.76, 39.23], [-16.14, 1.75, 38.95], [-19.49, 3.76, 38.16], [-14.29, 3.76, 37.88], [-2.71, 1.75, 36.78], [-17.36, 1.75, 36.6], [-15.98, 3.79, 35.39], [-0.34, 3.75, 34.39], [-18.82, 1.73, 33.18], [-3.59, 1.74, 33.17], [-1.98, 3.76, 32.0], [-16.72, 3.76, 31.63], [-0.26, 1.74, 30.89], [-14.85, 1.75, 30.56], [-3.23, 3.75, 29.5], [-18.02, 3.76, 29.34], [-16.73, 1.74, 28.06], [-8.6, 1.77, 56.42], [-7.23, 3.79, 55.21], [-11.9, 3.78, 55.02], [-10.26, 1.76, 53.89], [-5.0, 1.75, 53.59], [-8.39, 3.78, 52.86], [-13.12, 3.78, 52.54], [-11.47, 1.76, 51.43], [-6.24, 1.75, 51.26], [-4.87, 3.79, 50.05], [-9.11, 3.75, 49.05], [-7.74, 1.77, 47.83], [-12.44, 1.75, 47.66], [-10.8, 3.78, 46.56], [-5.61, 3.77, 46.28], [-8.96, 1.74, 45.49], [-13.71, 1.74, 45.21], [-12.06, 3.77, 44.11], [-6.83, 3.77, 43.93], [-5.45, 1.78, 42.72], [-9.69, 1.73, 41.72], [-8.32, 3.79, 40.5], [-13.03, 3.77, 40.33], [-11.39, 1.76, 39.23], [-6.2, 1.75, 38.95], [-9.55, 3.76, 38.16], [-4.35, 3.76, 37.88], [-12.65, 1.75, 36.78], [-7.42, 1.75, 36.6], [-6.04, 3.79, 35.39], [-10.28, 3.75, 34.39], [-8.9, 1.73, 33.15], [-13.61, 1.74, 32.94], [-11.93, 3.75, 31.83], [-6.74, 3.75, 31.61], [-10.13, 1.74, 30.81], [-4.8, 1.74, 30.71], [-13.21, 3.76, 29.41], [-7.76, 3.73, 29.19], [-6.22, 1.72, 28.23]], "largest_force_eV_per_A": 0.065}, "run_times": ["structure search with the learned potential PET-MAD and D3 (205 atoms): 908 s on 16 vCPUs (AMD EPYC).", "r²SCAN+rVV10 potentials and edges of a bulk crystal in our DFT code, 2 runs (5 to 10 atoms): 6 to 7 s each on 16 vCPUs (AMD EPYC, Intel Xeon).", "HSE06 band edges of a bulk crystal in our DFT code, 2 runs (5 to 10 atoms): 14 to 19 s each on 16 vCPUs (AMD EPYC, Intel Xeon).", "r²SCAN+rVV10 relaxation of a slab in our DFT code, 5 runs (80 to 205 atoms): 173 to 2,950 s each on 16 vCPUs (AMD EPYC).", "r²SCAN+rVV10 single point of a slab in our DFT code, 2 runs (205 atoms): 302 to 668 s each on 60 vCPUs (AMD EPYC, Intel Xeon).", "r²SCAN+rVV10 single point of a slab in our DFT code, 3 runs (80 to 125 atoms): 83 to 162 s each on 16 vCPUs (AMD EPYC)."]}